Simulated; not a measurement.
{"material": "amorphous As₄₇Ge₁₁Se₂₅.₆Te₁₆.₄", "family": "chalcogenide glasses", "design": {"Ge": 11, "As": 47, "Sb": 0, "Si": 0, "Ga": 0, "chalcogens": {"Se": 61, "Te": 39}}, "nominal_atomic_percent": {"As": 47, "Ge": 11, "Se": 25.62, "Te": 16.38}, "method": "One small cell of this glass, which a learned potential quenched from the melt. r²SCAN-D3 in the DFT code relaxed the atoms without spin, in a cell whose volume the potential had set, and HSE06 was run on the result. A gap lies between a cell's highest filled and lowest empty levels at Γ. The gap without tail states leaves about four orbitals per hundred atoms out of each band. The formation energy is from the elements' crystals, with no correction. The quench is many orders of magnitude faster than any real melt's, and the glass has no hydrogen or pores, so a deposited film may be denser or lighter. This composition may crystallise or unmix when it is really melted. In tests r²SCAN-D3 lowered the potential's resting cells by 20 to 75 meV/atom, so the potential's structures are approximate.", "check_against_measurements": "None of these values has been checked against measurements.", "atoms_in_the_cell": {"As": 38, "Ge": 9, "Se": 21, "Te": 13}, "shows_crystalline_order": false, "formation_energy_ev_per_atom": 0.015, "r2scan_gap_ev": 0.955, "r2scan_gap_without_tail_states_ev": 1.34, "hse06_gap_ev": 1.307, "hse06_gap_without_tail_states_ev": 1.751, "relaxation": {"converged": true, "steps": 8, "energy_change_ev": -1.671, "largest_force_left_ev_per_angstrom": 0.045}, "structure_from_the_learned_potential": {"cubic_cell_side_angstrom": 13.486, "positions_angstrom": {"As": [[8.04, 8.431, 4.852], [5.756, 1.197, 10.267], [6.551, 13.16, 4.942], [1.868, 5.19, 3.597], [4.684, 6.063, 12.282], [10.006, 9.86, 12.874], [12.164, 8.626, 13.452], [11.462, 1.255, 1.538], [2.556, 6.454, 7.649], [4.141, 2.672, 9.009], [3.325, 8.845, 7.737], [12.977, 8.476, 6.375], [6.839, 7.992, 8.704], [8.087, 7.901, 10.838], [9.721, 6.573, 4.611], [4.19, 3.668, 12.501], [4.723, 8.812, 9.776], [5.171, 11.254, 9.941], [11.474, 12.243, 1.471], [6.118, 13.118, 12.858], [1.172, 5.783, 1.256], [6.417, 1.463, 6.649], [7.866, 4.187, 9.173], [1.557, 0.007, 9.287], [12.377, 4.368, 10.179], [7.121, 11.451, 8.375], [7.85, 8.825, 2.441], [5.943, 5.749, 9.289], [1.427, 1.736, 0.247], [12.815, 6.064, 6.995], [1.499, 4.092, 12.96], [10.326, 6.493, 7.041], [12.382, 3.949, 12.575], [7.497, 0.451, 8.636], [4.482, 0.352, 3.579], [7.095, 3.05, 11.292], [4.098, 0.941, 7.26], [12.574, 1.507, 12.831]], "Ge": [[12.353, 2.34, 8.79], [12.099, 2.106, 5.707], [3.309, 6.831, 0.689], [6.552, 4.663, 1.594], [0.911, 13.24, 3.312], [1.306, 7.944, 10.915], [4.56, 7.433, 2.715], [9.139, 1.608, 0.751], [13.092, 5.453, 4.615]], "Se": [[2.328, 5.94, 10.024], [9.03, 10.348, 3.86], [11.029, 6.954, 1.191], [11.107, 11.966, 12.588], [6.498, 10.931, 11.938], [10.418, 2.241, 7.401], [5.568, 9.596, 2.425], [9.758, 9.575, 10.499], [10.806, 8.829, 7.359], [0.516, 2.661, 7.041], [4.736, 3.162, 1.276], [2.854, 12.214, 4.275], [0.397, 11.977, 1.351], [8.737, 3.718, 1.812], [12.662, 0.153, 9.699], [12.539, 7.35, 11.438], [2.228, 2.029, 10.37], [1.268, 2.038, 2.624], [6.012, 5.765, 3.63], [11.576, 3.729, 4.026], [6.783, 6.332, 13.413]], "Te": [[11.96, 7.749, 3.679], [1.077, 9.649, 8.873], [9.676, 5.679, 10.358], [2.499, 7.646, 4.305], [5.598, 11.138, 6.28], [2.517, 9.009, 13.015], [12.348, 13.111, 4.917], [9.275, 1.658, 11.628], [7.671, 13.077, 1.525], [3.624, 12.778, 0.17], [4.893, 5.413, 6.94], [2.154, 11.852, 11.338], [3.613, 2.33, 5.108]]}}, "structure_relaxed_by_dft": {"cubic_cell_side_angstrom": 13.486, "positions_angstrom": {"As": [[8.158, 8.35, 4.606], [5.703, 1.16, 10.121], [6.476, 13.109, 4.935], [1.981, 5.325, 3.849], [4.662, 5.881, 12.421], [10.003, 9.893, 12.846], [11.94, 8.471, 0.133], [11.371, 1.324, 1.49], [2.5, 6.672, 7.803], [4.138, 2.697, 8.911], [3.369, 8.977, 7.89], [12.712, 8.628, 6.118], [6.942, 7.94, 8.728], [8.056, 8.01, 10.925], [9.77, 6.461, 4.441], [4.055, 3.511, 12.751], [4.897, 8.873, 9.851], [5.443, 11.298, 9.82], [11.298, 12.33, 1.403], [6.185, 13.204, 12.775], [1.231, 5.751, 1.47], [6.399, 1.487, 6.57], [7.951, 4.241, 9.132], [1.681, 13.431, 9.371], [12.326, 4.299, 10.15], [7.361, 11.472, 8.214], [7.962, 8.783, 2.213], [5.97, 5.753, 9.307], [1.229, 1.684, 0.124], [12.738, 6.302, 7.027], [1.627, 4.111, 13.161], [10.211, 6.462, 6.883], [12.233, 3.899, 12.429], [7.497, 0.466, 8.541], [4.38, 0.24, 3.604], [6.995, 3.018, 11.119], [4.079, 0.997, 7.142], [12.371, 1.505, 12.738]], "Ge": [[12.438, 2.288, 8.787], [12.318, 2.201, 5.659], [3.323, 6.813, 0.756], [6.613, 4.569, 1.732], [0.869, 13.19, 3.293], [1.354, 8.015, 11.159], [4.627, 7.537, 2.719], [9.025, 1.55, 0.745], [13.161, 5.571, 4.71]], "Se": [[2.225, 6.0, 10.127], [9.248, 10.242, 3.636], [10.493, 6.799, 0.904], [11.153, 11.983, 12.51], [6.549, 10.971, 11.935], [10.566, 2.304, 7.252], [5.642, 9.661, 2.454], [9.875, 9.499, 10.498], [10.593, 8.834, 7.191], [0.629, 2.785, 7.095], [4.92, 2.962, 1.421], [2.738, 12.119, 4.352], [0.209, 11.861, 1.462], [8.71, 3.524, 2.117], [12.758, 0.005, 9.482], [12.61, 7.362, 11.581], [2.118, 2.164, 10.183], [1.326, 1.938, 2.525], [6.026, 5.826, 3.703], [11.875, 3.745, 3.914], [6.815, 6.099, 13.443]], "Te": [[11.926, 7.691, 3.607], [1.21, 9.739, 9.156], [9.479, 5.722, 10.64], [2.519, 7.863, 4.27], [5.588, 11.109, 6.34], [2.575, 9.082, 13.226], [12.349, 13.187, 4.953], [9.006, 1.441, 11.599], [7.593, 12.982, 1.499], [3.728, 12.92, 0.238], [4.736, 5.543, 7.0], [2.437, 11.888, 11.459], [3.572, 2.358, 4.972]]}}, "run_times": ["a learned potential's quench at 0.5 K/ps in LAMMPS, 4 melts to a run, 4 runs (399 to 401 atoms): 7,235 to 7,463 s each on 4 vCPUs (AMD EPYC).", "a learned potential's quench of 6 small cells in LAMMPS (81 atoms): 299 s on 4 vCPUs (AMD EPYC).", "r²SCAN-D3 relaxation, 6 runs (80 to 82 atoms): 138 to 464 s each on 16 vCPUs (AMD EPYC, Intel Xeon).", "r²SCAN-D3 single point, 6 runs (80 to 82 atoms): 11 to 21 s each on 16 vCPUs (AMD EPYC, Intel Xeon).", "HSE06 single point, 6 runs (80 to 82 atoms): 37 to 116 s each on 16 vCPUs (AMD EPYC, Intel Xeon)."]}